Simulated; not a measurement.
{"formula": "Ta2Nb3Mo4", "space_group": "P-3m1", "property": "orbital make-up of the electronic states", "method": {"name": "r²SCAN, with Löwdin's projections of the states", "program": "our DFT code", "known_error": "In our tests on 61 crystals, our DFT code and VASP agreed within 0.05 eV on a centre and 1 point on a share nine times in ten, but another choice of orbitals often changes a share by 10 to 60% of itself, and typically moves a centre by 0.1 eV, or by 0.3 for an early metal's d and 0.7 for a metal's p."}, "notes": ["Our DFT code projects the states on free atoms' orbitals, made orthogonal by Löwdin's method, and our own script averages over energy, so counts and shares are approximate.", "A shell's centre is the mean energy of the middle 80% of its filled states, over all its element's atoms, and its marks are the means around their 10% and 90% points. Its count includes its share of the bonds, so a formally empty shell has one too.", "Energies are from the Fermi level, and states are counted down to −17 eV. A shell may have gaps between its marks, so its centre is a mean and needn't be a level. Weight in a distant band can pull a mark far out, and the centre too.", "Densities of states are of both spins, and are converged to about 5%, except beside narrow peaks and in dips. Those at the Fermi level are averaged over about 0.1 eV, so beside a steep edge they take in its tail.", "The rest of the states lies in shells that aren't named, such as most elements' outer s, or in no orbital, as between the atoms. Most metals' empty p shells aren't projected on, so their neighbours' counts and shares take in part of that weight.", "These states are calculated without spin–orbit coupling, which would split Ta 5d."], "values": {"filled_shells": {"Ta 5d": {"electrons_per_atom": 3.8, "centre_eV": -2.04, "lower_mark_eV": -3.7, "upper_mark_eV": -0.5}, "Nb 4d": {"electrons_per_atom": 4.2, "centre_eV": -2.0, "lower_mark_eV": -3.9, "upper_mark_eV": -0.5}, "Mo 4d": {"electrons_per_atom": 5.3, "centre_eV": -1.97, "lower_mark_eV": -3.7, "upper_mark_eV": -0.5}}, "states_at_the_fermi_level_per_eV_per_atom": 0.63, "mean_states_per_eV_per_atom_in_ranges_from_the_fermi_level": {"−1.5 to 0 eV": 1.26, "−0.3 to 0 eV": 0.89, "0 to 0.3 eV": 0.52, "0 to 1.5 eV": 0.45}, "shares_at_the_fermi_level_percent": {"Mo 4d": 39, "Nb 4d": 28, "Ta 5d": 15, "the rest": 18}, "states_at_the_fermi_level_per_eV_per_atom_of_its_element": {"Ta 5d": 0.43, "Nb 4d": 0.52, "Mo 4d": 0.55}}, "structure": {"cell": {"a": 4.551, "c": 8.426}, "sites": [["Ta", "2d", "1/3", "2/3", 0.2179], ["Nb", "1a", 0, 0, 0], ["Nb", "2d", "1/3", "2/3", 0.5655], ["Mo", "2c", 0, 0, 0.337], ["Mo", "2d", "1/3", "2/3", 0.889]], "relaxed_in": "r²SCAN", "starting_structure": "a guess, made by putting other elements into another crystal's structure, and relaxing or resizing it with learned potentials"}, "ground_state": {"method": "r²SCAN", "program": "our DFT code", "energy_above_hull_meV_per_atom": 0, "magnetic_order": "none"}, "notes_on_the_results": {"notes": ["Within 1.5 eV of the Fermi level the density of states, per eV and atom and averaged over about 0.1 eV, is highest (1.81) at −0.80 eV. It stays above half of that from −2.33 to −0.12 eV, which reaches beyond those 1.5 eV. Within 1.5 eV of the Fermi level it is lowest (0.34) at +0.70 eV."]}, "run_times": {"this_property": ["Our DFT code, r²SCAN single point with density of states (9 atoms, 405 k-points, 2,312-point k-mesh for the density of states): 15 s on 16 vCPUs (AMD EPYC)."]}}